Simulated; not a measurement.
{"material": "F-43m SiC(110) on P4₁2₁2 TeO₂(101)", "family": "junctions of semiconductors and insulators", "design": {"substrate": "TeO2", "film": "SiC", "fit": 1}, "method": "One abrupt interface between two stoichiometric slabs in vacuum, at 0 K, with the film strained to the substrate. Each crystal was relaxed beforehand in r²SCAN+rVV10 in VASP. The learned potential PET-MAD ranked its faces and endings, and with D3 chose the arrangement, and but for a ferromagnet set the film's thinning and inner displacements and each slab's far face, which DFT holds as they are. r²SCAN+rVV10 in our DFT code (PAW, 480 eV, dipole correction) relaxed up to 6 Å on each side of the interface, and the same atoms of each slab alone, for up to three pairs of endings. The values are those of the pair with the highest work of separation less what its two cuts cost in the potential. Band edges are those of the unstrained bulk crystals in HSE06, plus any spin–orbit shift from r²SCAN in VASP, lined up by the atoms' potentials in each slab's middle, and followed to the interface along any field there.", "check_against_measurements": {"summary": "The valence offsets were compared with published measurements on 103 pairs, whatever face was measured, and the conduction offsets on 40, many of them derived from measured gaps. They were 0.91 and 0.93 eV off (root mean square). Half of the valence offsets were within 0.38 eV, but 19 missed by over 1 eV, and the worst by 3.9 eV. Sorted afterwards, those with a face that is said to be made neutral by a partly filled plane, or with a warning of a field, did no better than predicting no change, and those with a gap of over 6 eV were about 1.2 eV off. The work and the dipole are unchecked. About a fifth of the library was added after this comparison: most of its magnets, ordered alloys and semimetals, every crystal of over 24 atoms, and those with Pr, Nd or a noble gas.", "properties": {"valence offset": {"bar": "missed, with a mean error in a change of 0.92 eV, against a bar of 0.35 and 1.76 for predicting no change", "least_change_taken_as_resolved": "0.95 eV"}, "conduction offset": {"bar": "missed, with a mean error in a change of 0.70 eV, against a bar of 0.35 and 1.42 for predicting no change", "least_change_taken_as_resolved": "0.95 eV"}}}, "warnings": ["Nothing tests whether the two crystals would react, or whether this interface could be grown. Other faces, endings or oxygen contents can give very different values."], "caution": "Some of these results are doubtful; see the notes after them.", "substrate": {"formula": "TeO2", "space_group": "P4_12_12", "lattice_lengths_A": [4.776, 4.776, 7.6], "face": "(101)", "cells_in_the_ending": 1, "outer_planes_before_relaxing": "TeO₂, TeO at 0.9 Å, O at 1.2 Å, TeO at 1.7 Å", "hse06_gap_eV": 4.13, "spin_orbit_coupling_included": true, "bare_ionisation_energy_eV": 7.07, "bare_electron_affinity_eV": 2.94}, "film": {"formula": "SiC", "space_group": "F-43m", "lattice_lengths_A": [4.35, 4.35, 4.35], "face": "(110)", "cells_in_the_ending": 1, "outer_planes_before_relaxing": "SiC, SiC at 1.5 Å", "hse06_gap_eV": 2.22, "spin_orbit_coupling_included": false, "bare_ionisation_energy_eV": 6.97, "bare_electron_affinity_eV": 4.74}, "fit": "6 cells of SiC(110) on 2 of TeO₂(101), with [001] along [10-1], in 85.7 Å² and 264 atoms; the film is strained by +3.5% and +3.2% in the plane and −0.8% along its normal", "values": {"valence_offset_eV": 0.93, "conduction_offset_eV": -0.98, "work_of_separation_J_per_m2": 1.73, "shortest_distance_across_A": 1.67, "interface_dipole_eV": 0.83, "alignment": "straddling (type I), with the lower conduction edge in SiC and the higher valence edge in SiC"}, "standard_errors": {}, "definitions": {"valence_offset_eV": "The film's valence edge less the substrate's.", "conduction_offset_eV": "The film's conduction edge less the substrate's.", "work_of_separation_J_per_m2": "The energy to part the interface into two relaxed slabs, with the film still strained.", "shortest_distance_across_A": "The shortest distance between an atom of the substrate and one of the film.", "interface_dipole_eV": "How far joining raises the film's levels against the substrate's, from where a common vacuum level puts them."}, "search": ["the learned potential PET-MAD, with D3's dispersion, relaxed 32 placings, and has a work of separation of 1.76 J/m² for this one", "TeO₂ ends, before relaxing and in one cell of its face, in TeO₂, TeO at 0.9 Å, O at 1.2 Å, TeO at 1.7 Å", "SiC ends, before relaxing and in one cell of its face, in SiC, SiC at 1.5 Å"], "other_endings": [], "bonding": "shortest distance across 1.67 Å (Si–O, the film's atom first); contacts within 1.17 times their covalent radii and 0.7 Å of both atoms' shortest: Si–O 4.7 per nm² at 1.67–1.74 Å, C–Te 2.3 per nm² at 2.18–2.28 Å", "structure": {"cell_A": [[0.0, 8.976, 0.0], [-9.552, 0.0, 0.0], [0.0, 0.0, 51.2]], "symbols": "Te O O O Te O O Te O O O Te Te O O O Te O O Te O O O Te Te O O O Te O O Te O O O Te Te O O O Te O O Te O O O Te Te O O O Te O O Te O O O Te Te O O O Te O O Te O O O Te Te O O O Te O O Te O O O Te Te O O O Te O O Te O O O Te Te O O O Te O O Te O O O Te Te O O O Te O O Te O O O Te Si C Si C Si C Si C Si C Si C Si C Si C Si C Si C Si C Si C Si C Si C Si C Si C Si C Si C Si C Si C Si C Si C Si C Si C Si C Si C Si C Si C Si C Si C Si C Si C Si C Si C Si C Si C Si C Si C Si C Si C Si C Si C Si C Si C Si C Si C Si C Si C Si C Si C Si C Si C Si C Si C Si C Si C Si C Si C Si C Si C Si C Si C Si C Si C Si C Si C Si C Si C Si C Si C Si C Si C", "substrate_atoms": 120, "positions_from_the_learned_potential_A": [[-0.04, 7.47, 6.88], [-4.05, 5.41, 7.02], [-0.91, 0.23, 6.78], [-0.75, 2.97, 7.28], [-2.1, 1.7, 7.61], [-1.4, 6.71, 7.96], [-3.74, 8.15, 8.37], [-4.61, 4.39, 8.5], [-3.21, 3.12, 8.76], [-3.16, 5.57, 9.65], [-1.66, 1.05, 9.34], [-2.5, 7.32, 9.64], [-0.09, 1.4, 10.79], [-4.12, 7.74, 10.95], [-0.65, 3.18, 11.0], [-1.15, 5.8, 11.51], [-2.28, 4.29, 11.81], [-1.23, 0.51, 12.01], [-3.62, 1.86, 12.43], [-4.67, 7.05, 12.64], [-3.54, 5.57, 12.92], [-3.04, 8.14, 13.45], [-1.73, 3.69, 13.51], [-2.5, 0.96, 13.65], [-0.11, 3.95, 14.84], [-4.12, 1.22, 14.98], [-0.66, 5.74, 15.04], [-1.16, 8.32, 15.57], [-2.28, 6.83, 15.85], [-1.23, 3.05, 16.06], [-3.62, 4.4, 16.48], [-4.67, 0.62, 16.68], [-3.54, 8.11, 16.97], [-3.04, 1.71, 17.49], [-1.73, 6.23, 17.56], [-2.5, 3.5, 17.69], [-0.11, 6.49, 18.89], [-4.12, 3.76, 19.02], [-0.66, 8.29, 19.09], [-1.16, 1.88, 19.61], [-2.28, 0.4, 19.9], [-1.23, 5.59, 20.1], [-3.62, 6.94, 20.52], [-4.63, 3.17, 20.76], [-3.59, 1.62, 21.05], [-3.0, 4.17, 21.55], [-1.73, 8.77, 21.61], [-2.58, 6.01, 21.81], [-0.23, 8.78, 23.03], [-4.29, 6.29, 22.92], [-0.64, 1.7, 23.45], [-0.27, 4.12, 23.97], [-1.73, 2.83, 24.58], [-1.57, 7.87, 24.0], [-2.72, 1.05, 25.14], [-4.46, 5.76, 24.84], [-2.71, 5.18, 24.9], [-3.55, 7.65, 26.45], [-0.59, 2.74, 26.17], [-1.89, 8.6, 26.12], [-4.82, 7.47, 6.88], [-8.83, 5.41, 7.02], [-5.68, 0.23, 6.78], [-5.52, 2.97, 7.28], [-6.88, 1.7, 7.61], [-6.18, 6.71, 7.96], [-8.52, 8.15, 8.37], [-9.38, 4.39, 8.5], [-7.99, 3.12, 8.76], [-7.93, 5.57, 9.65], [-6.44, 1.05, 9.34], [-7.28, 7.32, 9.64], [-4.87, 1.4, 10.79], [-8.89, 7.74, 10.95], [-5.42, 3.18, 11.0], [-5.92, 5.8, 11.51], [-7.05, 4.29, 11.81], [-6.01, 0.51, 12.01], [-8.4, 1.86, 12.43], [-9.44, 7.05, 12.64], [-8.32, 5.57, 12.92], [-7.82, 8.14, 13.45], [-6.51, 3.69, 13.51], [-7.27, 0.96, 13.65], [-4.88, 3.95, 14.84], [-8.9, 1.22, 14.98], [-5.43, 5.74, 15.04], [-5.93, 8.32, 15.57], [-7.05, 6.83, 15.85], [-6.01, 3.05, 16.06], [-8.4, 4.4, 16.48], [-9.44, 0.62, 16.68], [-8.32, 8.11, 16.97], [-7.82, 1.71, 17.49], [-6.51, 6.23, 17.56], [-7.27, 3.5, 17.69], [-4.88, 6.49, 18.89], [-8.9, 3.76, 19.02], [-5.43, 8.29, 19.09], [-5.93, 1.88, 19.61], [-7.05, 0.4, 19.9], [-6.01, 5.59, 20.1], [-8.4, 6.94, 20.52], [-9.42, 3.14, 20.74], [-8.31, 1.63, 21.05], [-7.79, 4.23, 21.61], [-6.43, 8.7, 21.6], [-7.25, 6.04, 21.72], [-4.98, 0.04, 22.92], [-8.96, 6.49, 23.03], [-5.59, 1.78, 23.27], [-5.04, 3.91, 24.33], [-6.78, 3.15, 24.45], [-6.0, 8.15, 24.19], [-8.92, 8.67, 25.01], [-9.17, 5.72, 24.78], [-7.35, 5.1, 24.65], [-6.95, 7.4, 26.37], [-6.7, 3.08, 26.39], [-7.28, 0.22, 25.88], [-5.21, 8.66, 44.23], [-3.61, 7.86, 44.42], [-3.61, 6.64, 43.03], [-5.2, 1.08, 43.01], [-5.2, 8.88, 41.43], [-3.61, 7.77, 41.45], [-3.61, 6.64, 39.93], [-5.2, 1.05, 39.93], [-5.2, 8.88, 38.4], [-3.61, 7.77, 38.4], [-3.61, 6.64, 36.88], [-5.2, 1.04, 36.88], [-5.2, 8.88, 35.35], [-3.61, 7.77, 35.35], [-3.61, 6.64, 33.83], [-5.2, 1.04, 33.83], [-5.2, 8.88, 32.3], [-3.6, 7.77, 32.31], [-3.61, 6.63, 30.79], [-5.21, 1.04, 30.78], [-5.22, 8.86, 29.24], [-3.61, 7.8, 29.3], [-3.61, 6.59, 27.82], [-5.26, 1.09, 27.8], [-5.21, 4.17, 44.23], [-3.61, 3.37, 44.42], [-3.61, 2.15, 43.03], [-5.2, 5.57, 43.01], [-5.2, 4.39, 41.43], [-3.61, 3.28, 41.45], [-3.61, 2.15, 39.93], [-5.2, 5.53, 39.93], [-5.2, 4.39, 38.4], [-3.61, 3.28, 38.4], [-3.61, 2.15, 36.88], [-5.2, 5.53, 36.88], [-5.2, 4.39, 35.35], [-3.61, 3.28, 35.35], [-3.61, 2.15, 33.83], [-5.2, 5.53, 33.83], [-5.2, 4.4, 32.3], [-3.61, 3.29, 32.3], [-3.62, 2.14, 30.8], [-5.19, 5.52, 30.78], [-5.19, 4.45, 29.18], [-3.6, 3.29, 29.21], [-3.68, 1.89, 28.01], [-5.17, 5.63, 27.78], [-8.39, 8.66, 44.23], [-6.8, 7.86, 44.42], [-6.79, 6.64, 43.03], [-8.39, 1.08, 43.01], [-8.39, 8.88, 41.43], [-6.79, 7.77, 41.45], [-6.79, 6.64, 39.93], [-8.39, 1.05, 39.93], [-8.38, 8.88, 38.4], [-6.79, 7.77, 38.4], [-6.79, 6.64, 36.88], [-8.38, 1.04, 36.88], [-8.38, 8.88, 35.35], [-6.79, 7.77, 35.35], [-6.79, 6.64, 33.83], [-8.38, 1.04, 33.83], [-8.38, 8.89, 32.29], [-6.79, 7.77, 32.3], [-6.79, 6.63, 30.78], [-8.38, 1.05, 30.75], [-8.35, 8.87, 29.23], [-6.8, 7.77, 29.25], [-6.8, 6.52, 27.78], [-8.31, 1.08, 27.72], [-8.39, 4.17, 44.23], [-6.8, 3.37, 44.42], [-6.79, 2.15, 43.03], [-8.39, 5.57, 43.01], [-8.39, 4.39, 41.43], [-6.79, 3.28, 41.45], [-6.79, 2.15, 39.93], [-8.39, 5.53, 39.93], [-8.38, 4.39, 38.4], [-6.79, 3.28, 38.4], [-6.79, 2.15, 36.88], [-8.38, 5.53, 36.88], [-8.38, 4.39, 35.35], [-6.79, 3.28, 35.35], [-6.79, 2.15, 33.83], [-8.38, 5.53, 33.83], [-8.39, 4.39, 32.3], [-6.79, 3.29, 32.3], [-6.78, 2.17, 30.77], [-8.39, 5.51, 30.78], [-8.39, 4.39, 29.2], [-6.78, 3.35, 29.26], [-6.73, 2.21, 27.82], [-8.4, 5.59, 27.81], [-2.02, 8.66, 44.23], [-0.43, 7.86, 44.42], [-0.43, 6.64, 43.03], [-2.02, 1.08, 43.01], [-2.02, 8.88, 41.43], [-0.43, 7.77, 41.45], [-0.42, 6.64, 39.93], [-2.02, 1.05, 39.93], [-2.02, 8.88, 38.4], [-0.42, 7.77, 38.4], [-0.42, 6.64, 36.88], [-2.02, 1.04, 36.88], [-2.02, 8.88, 35.35], [-0.42, 7.77, 35.35], [-0.42, 6.64, 33.83], [-2.02, 1.04, 33.83], [-2.02, 8.88, 32.32], [-0.42, 7.78, 32.31], [-0.42, 6.62, 30.81], [-2.01, 1.05, 30.8], [-2.03, 8.84, 29.34], [-0.41, 7.82, 29.26], [-0.42, 6.41, 28.02], [-2.04, 1.01, 27.83], [-2.02, 4.17, 44.23], [-0.43, 3.37, 44.42], [-0.43, 2.15, 43.03], [-2.02, 5.57, 43.01], [-2.02, 4.39, 41.43], [-0.43, 3.28, 41.45], [-0.42, 2.15, 39.93], [-2.02, 5.53, 39.93], [-2.02, 4.39, 38.4], [-0.42, 3.28, 38.4], [-0.42, 2.15, 36.88], [-2.02, 5.53, 36.88], [-2.02, 4.39, 35.35], [-0.42, 3.28, 35.35], [-0.42, 2.15, 33.83], [-2.02, 5.53, 33.83], [-2.01, 4.39, 32.3], [-0.42, 3.28, 32.29], [-0.42, 2.15, 30.76], [-2.01, 5.51, 30.78], [-2.0, 4.39, 29.19], [-0.42, 3.26, 29.18], [-0.44, 2.07, 27.69], [-2.02, 5.65, 27.87]], "relaxed_positions_A": [[-0.04, 7.47, 6.88], [-4.05, 5.41, 7.02], [-0.91, 0.23, 6.78], [-0.75, 2.97, 7.28], [-2.1, 1.7, 7.61], [-1.4, 6.71, 7.96], [-3.74, 8.15, 8.37], [-4.61, 4.39, 8.5], [-3.21, 3.12, 8.76], [-3.16, 5.57, 9.65], [-1.66, 1.05, 9.34], [-2.5, 7.32, 9.64], [-0.09, 1.4, 10.79], [-4.12, 7.74, 10.95], [-0.65, 3.18, 11.0], [-1.15, 5.8, 11.51], [-2.28, 4.29, 11.81], [-1.23, 0.51, 12.01], [-3.62, 1.86, 12.43], [-4.67, 7.05, 12.64], [-3.54, 5.57, 12.92], [-3.04, 8.14, 13.45], [-1.73, 3.69, 13.51], [-2.5, 0.96, 13.65], [-0.11, 3.95, 14.84], [-4.12, 1.22, 14.98], [-0.66, 5.74, 15.04], [-1.16, 8.32, 15.57], [-2.28, 6.83, 15.85], [-1.23, 3.05, 16.06], [-3.62, 4.4, 16.48], [-4.67, 0.62, 16.68], [-3.54, 8.11, 16.97], [-3.04, 1.71, 17.49], [-1.73, 6.23, 17.56], [-2.5, 3.5, 17.69], [-0.11, 6.49, 18.89], [-4.12, 3.76, 19.02], [-0.66, 8.29, 19.09], [-1.16, 1.88, 19.61], [-2.28, 0.4, 19.9], [-1.23, 5.59, 20.1], [-3.62, 6.94, 20.52], [-4.62, 3.17, 20.76], [-3.58, 1.62, 21.04], [-3.01, 4.16, 21.54], [-1.74, 8.77, 21.6], [-2.62, 6.0, 21.82], [-0.24, 8.76, 23.02], [-4.29, 6.26, 22.92], [-0.61, 1.68, 23.44], [-0.29, 4.12, 23.99], [-1.71, 2.81, 24.56], [-1.59, 7.86, 23.96], [-2.73, 1.02, 25.11], [-4.48, 5.73, 24.85], [-2.75, 5.13, 24.89], [-3.54, 7.62, 26.45], [-0.58, 2.69, 26.14], [-1.91, 8.6, 26.12], [-4.82, 7.47, 6.88], [-8.83, 5.41, 7.02], [-5.68, 0.23, 6.78], [-5.52, 2.97, 7.28], [-6.88, 1.7, 7.61], [-6.18, 6.71, 7.96], [-8.52, 8.15, 8.37], [-9.38, 4.39, 8.5], [-7.99, 3.12, 8.76], [-7.93, 5.57, 9.65], [-6.44, 1.05, 9.34], [-7.28, 7.32, 9.64], [-4.87, 1.4, 10.79], [-8.89, 7.74, 10.95], [-5.42, 3.18, 11.0], [-5.92, 5.8, 11.51], [-7.05, 4.29, 11.81], [-6.01, 0.51, 12.01], [-8.4, 1.86, 12.43], [-9.44, 7.05, 12.64], [-8.32, 5.57, 12.92], [-7.82, 8.14, 13.45], [-6.51, 3.69, 13.51], [-7.27, 0.96, 13.65], [-4.88, 3.95, 14.84], [-8.9, 1.22, 14.98], [-5.43, 5.74, 15.04], [-5.93, 8.32, 15.57], [-7.05, 6.83, 15.85], [-6.01, 3.05, 16.06], [-8.4, 4.4, 16.48], [-9.44, 0.62, 16.68], [-8.32, 8.11, 16.97], [-7.82, 1.71, 17.49], [-6.51, 6.23, 17.56], [-7.27, 3.5, 17.69], [-4.88, 6.49, 18.89], [-8.9, 3.76, 19.02], [-5.43, 8.29, 19.09], [-5.93, 1.88, 19.61], [-7.05, 0.4, 19.9], [-6.01, 5.59, 20.1], [-8.4, 6.94, 20.52], [-9.41, 3.14, 20.74], [-8.31, 1.63, 21.03], [-7.8, 4.22, 21.6], [-6.43, 8.71, 21.59], [-7.27, 6.03, 21.72], [-5.01, 0.03, 22.93], [-8.94, 6.47, 23.05], [-5.6, 1.76, 23.3], [-5.1, 3.94, 24.26], [-6.81, 3.16, 24.47], [-6.04, 8.12, 24.16], [-8.92, 8.67, 24.96], [-9.19, 5.71, 24.81], [-7.38, 5.08, 24.64], [-7.04, 7.38, 26.37], [-6.63, 3.06, 26.38], [-7.29, 0.19, 25.85], [-5.2, 8.64, 44.23], [-3.61, 7.84, 44.43], [-3.61, 6.62, 43.03], [-5.2, 1.06, 43.01], [-5.2, 8.86, 41.44], [-3.61, 7.75, 41.46], [-3.6, 6.62, 39.93], [-5.2, 1.03, 39.93], [-5.2, 8.86, 38.41], [-3.6, 7.75, 38.41], [-3.6, 6.62, 36.88], [-5.2, 1.02, 36.88], [-5.2, 8.86, 35.36], [-3.6, 7.75, 35.36], [-3.6, 6.62, 33.83], [-5.2, 1.02, 33.83], [-5.2, 8.86, 32.3], [-3.61, 7.75, 32.32], [-3.61, 6.61, 30.79], [-5.21, 1.02, 30.78], [-5.22, 8.84, 29.24], [-3.61, 7.79, 29.29], [-3.6, 6.58, 27.84], [-5.26, 1.06, 27.78], [-5.2, 4.15, 44.23], [-3.61, 3.35, 44.43], [-3.61, 2.13, 43.03], [-5.2, 5.55, 43.01], [-5.2, 4.37, 41.44], [-3.61, 3.26, 41.46], [-3.6, 2.13, 39.93], [-5.2, 5.51, 39.93], [-5.2, 4.37, 38.41], [-3.6, 3.26, 38.41], [-3.6, 2.13, 36.88], [-5.2, 5.51, 36.88], [-5.2, 4.37, 35.36], [-3.6, 3.26, 35.36], [-3.6, 2.13, 33.83], [-5.2, 5.51, 33.83], [-5.2, 4.38, 32.3], [-3.61, 3.27, 32.3], [-3.62, 2.12, 30.79], [-5.19, 5.5, 30.77], [-5.19, 4.42, 29.16], [-3.6, 3.27, 29.19], [-3.67, 1.88, 27.97], [-5.17, 5.62, 27.73], [-8.39, 8.64, 44.23], [-6.79, 7.84, 44.43], [-6.79, 6.62, 43.03], [-8.38, 1.06, 43.01], [-8.38, 8.86, 41.44], [-6.79, 7.75, 41.46], [-6.79, 6.62, 39.93], [-8.38, 1.03, 39.93], [-8.38, 8.86, 38.41], [-6.79, 7.75, 38.41], [-6.79, 6.62, 36.88], [-8.38, 1.02, 36.88], [-8.38, 8.86, 35.36], [-6.79, 7.75, 35.36], [-6.79, 6.62, 33.83], [-8.38, 1.02, 33.83], [-8.37, 8.87, 32.29], [-6.79, 7.75, 32.3], [-6.79, 6.61, 30.77], [-8.37, 1.04, 30.75], [-8.34, 8.87, 29.22], [-6.79, 7.75, 29.23], [-6.81, 6.51, 27.77], [-8.3, 1.07, 27.7], [-8.39, 4.15, 44.23], [-6.79, 3.35, 44.43], [-6.79, 2.13, 43.03], [-8.38, 5.55, 43.01], [-8.38, 4.37, 41.44], [-6.79, 3.26, 41.46], [-6.79, 2.13, 39.93], [-8.38, 5.51, 39.93], [-8.38, 4.37, 38.41], [-6.79, 3.26, 38.41], [-6.79, 2.13, 36.88], [-8.38, 5.51, 36.88], [-8.38, 4.37, 35.36], [-6.79, 3.26, 35.36], [-6.79, 2.13, 33.83], [-8.38, 5.51, 33.83], [-8.38, 4.37, 32.3], [-6.79, 3.27, 32.31], [-6.78, 2.15, 30.78], [-8.39, 5.49, 30.77], [-8.39, 4.37, 29.19], [-6.79, 3.32, 29.25], [-6.73, 2.18, 27.82], [-8.4, 5.54, 27.77], [-2.02, 8.64, 44.23], [-0.42, 7.84, 44.43], [-0.42, 6.62, 43.03], [-2.02, 1.06, 43.01], [-2.01, 8.86, 41.44], [-0.42, 7.75, 41.46], [-0.42, 6.62, 39.93], [-2.01, 1.03, 39.93], [-2.01, 8.86, 38.41], [-0.42, 7.75, 38.41], [-0.42, 6.62, 36.88], [-2.01, 1.02, 36.88], [-2.01, 8.86, 35.36], [-0.42, 7.75, 35.36], [-0.42, 6.62, 33.83], [-2.01, 1.02, 33.83], [-2.02, 8.86, 32.32], [-0.42, 7.76, 32.3], [-0.42, 6.59, 30.8], [-2.01, 1.03, 30.81], [-2.02, 8.83, 29.34], [-0.4, 7.8, 29.24], [-0.42, 6.38, 28.02], [-2.03, 0.99, 27.82], [-2.02, 4.15, 44.23], [-0.42, 3.35, 44.43], [-0.42, 2.13, 43.03], [-2.02, 5.55, 43.01], [-2.01, 4.37, 41.44], [-0.42, 3.26, 41.46], [-0.42, 2.13, 39.93], [-2.01, 5.51, 39.93], [-2.01, 4.37, 38.41], [-0.42, 3.26, 38.41], [-0.42, 2.13, 36.88], [-2.01, 5.51, 36.88], [-2.01, 4.37, 35.36], [-0.42, 3.26, 35.36], [-0.42, 2.13, 33.83], [-2.01, 5.51, 33.83], [-2.01, 4.37, 32.3], [-0.42, 3.26, 32.29], [-0.41, 2.14, 30.75], [-2.01, 5.48, 30.77], [-2.0, 4.36, 29.17], [-0.42, 3.23, 29.16], [-0.43, 2.04, 27.68], [-2.01, 5.61, 27.84]], "largest_force_eV_per_A": 0.137}, "notes_on_the_results": {"known_limit": "The crystals have begun to react or mix, which the values include, where atoms have lost at least half of their shortest bonds to their own crystal and are bonded to the other: 2 O of TeO₂ (from Te to Si). Our DFT code often warns that a k-mesh, which is shifted off Γ, lacks the crystal's symmetry. For 107 bulk crystals with that warning, the HSE06 gaps were within 0.1 eV of VASP's. Its effect on the slabs is untested.", "warnings": ["The interface has rearranged, moving an atom of O in TeO₂ by 1.4 Å. The work includes that, and another search could end elsewhere."]}, "run_times": ["structure search with the learned potential PET-MAD and D3 (264 atoms): 1,093 s on 16 vCPUs (AMD EPYC).", "r²SCAN+rVV10 potentials and edges of a bulk crystal in our DFT code, 2 runs (2 to 12 atoms): 5 to 6 s each on 16 vCPUs (AMD EPYC, Intel Xeon).", "HSE06 band edges of a bulk crystal in our DFT code, 2 runs (2 to 12 atoms): 8 to 10 s each on 16 vCPUs (AMD EPYC, Intel Xeon).", "r²SCAN+rVV10 relaxation of a slab in our DFT code, 3 runs (120 to 264 atoms): 56 to 861 s each on 16 vCPUs (AMD EPYC).", "r²SCAN+rVV10 single point of a slab in our DFT code, 3 runs (120 to 264 atoms): 44 to 698 s each on 16 vCPUs (AMD EPYC, Intel Xeon)."]}